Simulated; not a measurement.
{"property": "nucleation of a metal on a surface: a small cluster, flat against heaped", "metal": "Al", "atoms": 4, "substrate": "bare TaC(100)", "series": ["Al clusters on bare TaC(100), by the number of atoms", "Clusters of 4 atoms on bare TaC(100), by the metal", "Clusters of 4 Al atoms, by the substrate"], "slab": "The slab was cut from the bulk crystal, with 4 atomic layers. The lowest 2 are held at the bulk's places. Its cell has 104 atoms. ", "method": "Plane-wave PAW DFT, with a dipole correction, a 3×3 k-mesh and 0.15 eV of Gaussian smearing, from which the energies are extrapolated to none. r²SCAN+rVV10 (cutoff 450 eV) chose the structures. RPBE (420 eV) and PBEsol (420 eV) relaxed those again wherever they give a value, with no wider search. All are on r²SCAN+rVV10's lattice. In the DFT code each final energy had a search for lower electronic states with collinear spins, which doesn't try every magnetic order. There is no spin–orbit, zero-point or thermal term, and no vibrations were calculated. The free atom is in each method's lowest state, which needn't be the real atom's.", "search": "The learned potentials PET-MAD-S v1.6.0 and PET-OMat-S v1.0.0 (with D3) and a third one relaxed 490 random, grown and altered starts, and any that split or came within 4.3 Å of its periodic image was dropped. r²SCAN+rVV10 at 450 eV on a 2×2 k-mesh shifted off Γ began to relax 15 of their low structures, and went on with 7, of which 4 had the full settings. A potential also chose some of the relaxations' steps, but every structure here ends on DFT's own forces (at most 0.06 eV/Å, or 0.08 in the other relaxed methods).", "definitions": "A cluster is heaped if an atom sits on top of others, or stands over 1.2 Å above one and clearly further from the slab, so an upright one counts. Any other is called flat, and can be tilted, puckered or even three-dimensional. Either may be a saddle. One under which a bond of the slab has parted counts apart, as reacted. Reactions, alloying and defects weren't searched for. But for their difference, the energies are of the lower of flat and heaped, and a positive binding is a gain.", "known_errors": "This method missed our own marks against measurements. In r²SCAN+rVV10, dimers' binding on metals had a median error of 47% (0.09 eV; always guessing the measured median gives 34%), too strong in 6 of 14, with the right sign in 10 of 11 changes over 0.1 eV. Lone atoms' binding, nearly all on metals, had a median error of 26% (0.53 eV; always guessing the measured median gives 15%), too strong in 21 of 26, with the right sign in 48 of 62 changes over 0.1 eV. Whether the flat cluster of six is the lower gave the observed wetting in 50 of 59 pairs, and wrongly said 'wets' in 9 and 'does not wet' in 0, while guessing that metals alone are wetted gets 50. No nitride, silica or passivated face was among these. A search of twice the effort from another seed, on 25 random pairs of this sort, ended over 0.1 eV lower for 8 of 129 structures and as much higher for 1 (by at most 1.2 eV, or 11% of that one's binding against free atoms). It found 6 forms that the first hadn't, and missed 3. With a denser mesh (and a metal one layer thicker) or a wider sheet, the binding per atom of 12 clusters of four against free atoms moved by at most 0.09 eV (2%). Heaped less flat moved by at most 0.11 eV (10% of its mean size), but for one case whose new search missed the lowest heap, by 2.0 eV.", "energies_eV": {"heaped less flat, for the whole cluster (positive if flat is lower)": {"r²SCAN+rVV10": 1.14, "RPBE": 0.87, "PBEsol": 1.19}, "binding per atom, against lone adatoms": {"r²SCAN+rVV10": 0.32, "RPBE": 0.34, "PBEsol": 0.35}, "binding of the last atom, against a lone adatom": {"r²SCAN+rVV10": 0.49, "RPBE": 0.52, "PBEsol": 0.56}, "energy per atom over the bulk metal": {"r²SCAN+rVV10": 0.07, "RPBE": 0.17, "PBEsol": 0.08}, "binding per atom, against free atoms": {"r²SCAN+rVV10": 3.67, "RPBE": 2.99, "PBEsol": 3.73}, "binding against two clusters, of 2 and 2 atoms": {"r²SCAN+rVV10": 0.22, "RPBE": 0.28, "PBEsol": 0.33}}, "agreement_on_the_sign": {"heaped less flat, for the whole cluster (positive if flat is lower)": "all 3 methods agree", "binding per atom, against lone adatoms": "all 3 methods agree"}, "structures_in_r²SCAN+rVV10": {"surface_cell_ang": [[11.35, 0.0], [0.0, 11.35]], "flat": {"shape": "planar", "raised_atoms": 0, "distances_between_neighbours_ang": [2.96, 2.96, 2.96, 2.96], "each_atom's_nearest_in_the_slab_ang": ["C 2.03", "C 2.03", "C 2.03", "C 2.03"], "heights_over_the_clean_slab's_highest_atom_but_H_ang": [1.93, 1.93, 1.93, 1.93], "largest_move_of_a_slab_atom_but_H_ang": 0.09, "bader_charge_e": 2.26, "atoms'_Hirshfeld_moments_muB": [0.0, 0.0, 0.0, 0.0], "moment_of_the_cell_muB": 0.0, "work_function_eV": 4.38, "binding_within_the_cluster_lifted_off_and_frozen_eV": 5.68, "binding_of_that_frozen_cluster_to_the_slab_eV": 9.01, "distance_to_its_periodic_image_ang": 7.3, "atoms_from_its_middle_ang": ["Al 0.41 -2.05 0.00", "Al -2.05 -0.41 0.00", "Al -0.41 2.05 0.00", "Al 2.05 0.41 0.00"], "nearest_slab_atoms_ang": ["C -2.18 -0.43 -2.02", "C 0.43 -2.18 -2.02", "C -0.43 2.18 -2.02", "C 2.18 0.43 -2.02", "Ta 0.00 0.00 -2.10", "Ta 2.68 -1.78 -2.06", "Ta -1.78 -2.68 -2.06", "Ta -2.68 1.78 -2.06", "Ta 1.78 2.68 -2.06", "Ta 0.88 -4.39 -2.04", "Ta -4.39 -0.88 -2.04", "Ta -0.88 4.39 -2.04", "Ta 4.39 0.88 -2.04"]}, "heaped": {"shape": "planar", "raised_atoms": 1, "distances_between_neighbours_ang": [2.56, 2.57, 2.76], "each_atom's_nearest_in_the_slab_ang": ["C 2.03", "C 2.00", "C 4.05", "C 2.00"], "heights_over_the_clean_slab's_highest_atom_but_H_ang": [1.93, 1.89, 3.68, 1.88], "largest_move_of_a_slab_atom_but_H_ang": 0.13, "bader_charge_e": 1.89, "atoms'_Hirshfeld_moments_muB": [0.0, 0.0, 0.0, 0.0], "moment_of_the_cell_muB": 0.0, "work_function_eV": 4.31, "binding_within_the_cluster_lifted_off_and_frozen_eV": 5.23, "binding_of_that_frozen_cluster_to_the_slab_eV": 8.32, "distance_to_its_periodic_image_ang": 7.0, "atoms_from_its_middle_ang": ["Al -0.40 -0.59 -0.41", "Al 1.67 2.50 -0.46", "Al 0.67 0.96 1.33", "Al -1.94 -2.87 -0.46"], "nearest_slab_atoms_ang": ["C -1.95 -2.90 -2.47", "C 1.52 2.29 -2.45", "C -0.22 -0.31 -2.41", "Ta 3.75 2.77 -2.46", "Ta -2.46 -0.70 -2.47", "Ta 1.11 4.54 -2.46", "Ta 0.28 -2.54 -2.47", "Ta -4.17 -3.36 -2.46", "Ta -1.52 -5.14 -2.46", "Ta 2.01 0.11 -2.41", "Ta -0.68 1.91 -2.41"]}}, "lone_adatom": {"binding_against_the_free_atom_eV": {"r²SCAN+rVV10": 3.35, "RPBE": 2.65, "PBEsol": 3.38}, "in_r²SCAN+rVV10": {"each_atom's_nearest_in_the_slab_ang": ["C 1.99"], "heights_over_the_clean_slab's_highest_atom_but_H_ang": [1.88], "largest_move_of_a_slab_atom_but_H_ang": 0.11, "bader_charge_e": 0.61, "atoms'_Hirshfeld_moments_muB": [0.0], "moment_of_the_cell_muB": 0.0, "work_function_eV": 4.02}}, "free_atom's_unpaired_electrons": {"r²SCAN+rVV10": 1.0, "RPBE": 1.0, "PBEsol": 1.0}, "bulk_metal_cohesive_energy_eV": {"r²SCAN+rVV10": 3.74, "RPBE": 3.16, "PBEsol": 3.81}, "clean_slab_in_r²SCAN+rVV10": {"work_function_eV": 3.57}, "other_runs": "Those of the lone adatom, the clean slab and the other references are in this pair's record of two atoms, and each smaller cluster's in its own.", "run_times": ["relaxations with a learned potential, and not DFT, 4 runs (108 atoms): 1 to 19 s each on one shared H100.", "search for a cluster's structures on the learned potential PET-MAD-S v1.6.0 (108 atoms): 875 s on 8 vCPUs (AMD EPYC).", "search for a cluster's structures on the learned potential PET-OMat-S v1.0.0 (108 atoms): 325 s on 8 vCPUs (AMD EPYC).", "r²SCAN+rVV10 points of a first look at a cluster, in the DFT code, 5 runs (108 atoms): 11 to 15 s each on one H100.", "r²SCAN+rVV10 points of a first look at a cluster (first steps chosen on PET-OMat-S v1.0.0, corrected to them), in the DFT code, 7 runs (108 atoms): 18 to 24 s each on one H100.", "r²SCAN+rVV10 points of a first look at a cluster (first steps chosen on PET-MAD-S v1.6.0, corrected to them), in the DFT code, 3 runs (108 atoms): 20 to 32 s each on one H100.", "r²SCAN+rVV10 points that relax a cluster (first steps chosen on PET-MAD-S v1.6.0, corrected to them), in the DFT code, 2 runs (108 atoms): 23 to 30 s each on one H100.", "r²SCAN+rVV10 points that relax a cluster (first steps chosen on PET-OMat-S v1.0.0, corrected to them), in the DFT code, 4 runs (108 atoms): 25 to 66 s each on one H100.", "r²SCAN+rVV10 points that relax a cluster, with the search for lower states (first steps chosen on PET-MAD-S v1.6.0, corrected to them), in the DFT code, 2 runs (108 atoms): 54 to 58 s each on one H100.", "r²SCAN+rVV10 points that relax a cluster, with the search for lower states, in the DFT code (108 atoms): 52 s on one H100.", "r²SCAN+rVV10 points that relax a cluster, with the search for lower states (first steps chosen on PET-OMat-S v1.0.0, corrected to them), in the DFT code (108 atoms): 67 s on one H100.", "RPBE points that relax a cluster, with the search for lower states, in the DFT code (108 atoms): 32 s on one H100.", "PBEsol points that relax a cluster, with the search for lower states, in the DFT code (108 atoms): 31 s on one H100.", "r²SCAN+rVV10 single points of a cluster lifted off its slab, with the search for lower states, in the DFT code, 2 runs (4 atoms): 13 to 16 s each on one H100.", "RPBE points that relax a cluster, with the search for lower states (first steps chosen on PET-MAD-S v1.6.0, corrected to them), in the DFT code (108 atoms): 62 s on one H100.", "PBEsol points that relax a cluster, with the search for lower states (first steps chosen on PET-MAD-S v1.6.0, corrected to them), in the DFT code (108 atoms): 46 s on one H100."]}